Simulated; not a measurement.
{"series": "Adsorption of Mo(CO)6 on H-ended Si", "what_changes": "the face", "about": "These values are gathered from the members' own records, and the series may have further members that aren't given here. A pair of members is compared in the methods that have both. The methods disagree on it if two put it in opposite orders, each by more than any stated margin, and it's otherwise too close to tell if one is within that margin. Signs are counted likewise. A percentage is null where the mean size is within the margin. Agreement between methods doesn't show that they're right.", "quantities": [{"quantity": "adsorption energy, in eV", "methods_and_checks": ["Plane-wave PAW DFT, with one adsorbate in a periodic slab's cell. A learned potential proposed the poses, r²SCAN+rVV10 relaxed the best, and the other functionals took its lowest structure, which they relaxed again on metals and left as it was elsewhere, so another form may be lower in them. Each value is for the lowest structure found in which the adsorbate stays whole, counted from the clean slab and the free adsorbate, and is negative for binding. A member that reacted in every start, or in effect in its lowest structure, is missing. Reactions weren't searched for and no barrier was calculated, so a member with no remark on a lower product may be only metastable too. Members can also differ in their cell, as each one's coverage shows, and unlike surfaces in their slab's thickness and in how fully they're ended."], "members": [{"member": "Si(100)-(2×1), with one H on each dimer atom", "note": "0.8 per nm²; no bond to the surface; its class is unchecked against measurements", "r²SCAN+rVV10": -0.41, "rev-vdW-DF2": -0.37, "RPBE-D3": -0.39, "HSE06-D3": -0.55, "ωB97M-V": -0.51}, {"member": "Si(110), with one H on each top Si atom", "note": "0.8 per nm²; no bond to the surface; its class is unchecked against measurements", "r²SCAN+rVV10": -0.33, "rev-vdW-DF2": -0.3, "RPBE-D3": -0.33, "HSE06-D3": -0.42, "ωB97M-V": -0.39}, {"member": "Si(111), with one H on each top Si atom", "note": "0.9 per nm²; no bond to the surface; its class is unchecked against measurements", "r²SCAN+rVV10": -0.28, "rev-vdW-DF2": -0.28, "RPBE-D3": -0.32, "HSE06-D3": -0.42, "ωB97M-V": -0.35}], "agreement": {"margin": 0.05, "all methods": {"on_each_member's_sign": {"agree": 3, "disagree": 0}, "on_each_pair's_order": {"agree": 2, "disagree": 0, "too_close_to_tell": 1}}, "rev-vdW-DF2 against r²SCAN+rVV10": {"on_each_member's_sign": {"agree": 3, "disagree": 0}, "on_each_pair's_order": {"agree": 2, "disagree": 0, "too_close_to_tell": 1}, "mean_difference": 0.0233, "mean_absolute_difference_as_percent_of_the_mean_size": 6.9, "mean_absolute_difference_in_changes_between_members_as_percent_of_their_mean_size": 30.8}, "RPBE-D3 against r²SCAN+rVV10": {"on_each_member's_sign": {"agree": 3, "disagree": 0}, "on_each_pair's_order": {"agree": 2, "disagree": 0, "too_close_to_tell": 1}, "mean_difference": -0.00667, "mean_absolute_difference_as_percent_of_the_mean_size": 5.9, "mean_absolute_difference_in_changes_between_members_as_percent_of_their_mean_size": 46.2}, "HSE06-D3 against r²SCAN+rVV10": {"on_each_member's_sign": {"agree": 3, "disagree": 0}, "on_each_pair's_order": {"agree": 2, "disagree": 0, "too_close_to_tell": 1}, "mean_difference": -0.123, "mean_absolute_difference_as_percent_of_the_mean_size": 36.3, "mean_absolute_difference_in_changes_between_members_as_percent_of_their_mean_size": 38.5}, "ωB97M-V against r²SCAN+rVV10": {"on_each_member's_sign": {"agree": 3, "disagree": 0}, "on_each_pair's_order": {"agree": 2, "disagree": 0, "too_close_to_tell": 1}, "mean_difference": -0.0767, "mean_absolute_difference_as_percent_of_the_mean_size": 22.5, "mean_absolute_difference_in_changes_between_members_as_percent_of_their_mean_size": 30.8}}}]}